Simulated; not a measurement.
{"material": "Pmc2₁ ScAlN₂(010) [wurtzite (10-10)] on P4₂/nmc ZrO₂(001)", "family": "junctions of semiconductors and insulators", "design": {"substrate": "ZrO2 P4_2/nmc", "film": "ScAlN2", "fit": 1}, "method": "One abrupt interface between two stoichiometric slabs in vacuum, at 0 K, with the film strained to the substrate. Indices are on the axes of each space group's standard setting. Each crystal was relaxed beforehand in r²SCAN+rVV10 in VASP. The learned potential PET-MAD ranked its faces and endings, and with D3 chose the arrangement, and but for magnetic metals and some other magnets set the film's thinning and inner displacements and each slab's far face, which DFT holds as they are. r²SCAN+rVV10 in our DFT code (PAW, 480 eV, dipole correction) relaxed up to 6 Å on each side of the interface, and the same atoms of each slab alone, for up to three pairs of endings. The values are those of the pair with the highest work of separation less the cost of its two cuts, which is the potential's less what the bare slabs gain in DFT. Band edges are those of the unstrained bulk crystals in HSE06, plus any spin–orbit shift from r²SCAN in VASP, lined up by the atoms' potentials in each slab's middle, and followed to the interface along any field there.", "check_against_measurements": {"summary": "The valence offsets were compared with published measurements on 103 pairs, whatever face was measured, and the conduction offsets on 40, many of them derived from measured gaps. They were 0.91 and 0.93 eV off (root mean square). Half of the valence offsets were within 0.38 eV, but 19 missed by over 1 eV, and the worst by 3.9 eV. Sorted afterwards, those with a face that is said to be made neutral by a partly filled plane, or with a warning of a field, did no better than predicting no change, and those with a gap of over 6 eV were about 1.2 eV off. The work and the dipole are unchecked. About a fifth of the library was added after this comparison: most of its magnets, ordered alloys and semimetals, every crystal of over 24 atoms, and those with Pr, Nd or a noble gas.", "properties": {"valence offset": {"bar": "missed, with a mean error in a change of 0.92 eV, against a bar of 0.35 and 1.76 for predicting no change", "least_change_taken_as_resolved": "0.95 eV"}, "conduction offset": {"bar": "missed, with a mean error in a change of 0.70 eV, against a bar of 0.35 and 1.42 for predicting no change", "least_change_taken_as_resolved": "0.95 eV"}}}, "warnings": ["Under this face, ScAlN₂'s ordered cell has planes with unlike shares of Sc and Al, where a random alloy's are alike. So its bare levels and the values belong to this ordering and ending, and needn't be the alloy's.", "ScAlN₂ is a small ordered cell, which stands for a crystal whose mixed atoms are usually disordered. Its gap and band edges may differ from a random one's by a few tenths of an eV.", "Nothing tests how far the two crystals would react in time, or whether this interface could be grown. Other faces, endings or oxygen contents can give very different values."], "substrate": {"formula": "ZrO2", "space_group": "P4_2/nmc", "lattice_lengths_A": [3.596, 3.596, 5.201], "face": "(001)", "cells_in_the_ending": 1, "outer_planes_before_relaxing": "O, Zr at 1.0 Å, O at 2.1 Å, O at 2.6 Å", "on_the_relaxed_bare_face": "each element's outermost atom lies at a depth of 0.0 Å for O and 0.9 Å for Zr", "hse06_gap_eV": 5.69, "r2scan_rvv10_gap_without_spin_orbit_coupling_eV": 4.58, "spin_orbit_coupling_included": true, "bare_ionisation_energy_eV": 8.9, "bare_electron_affinity_eV": 3.2}, "film": {"formula": "ScAlN2", "space_group": "Pmc2_1", "lattice_lengths_A": [3.322, 5.916, 4.934], "face": "(010)", "cells_in_the_ending": 1, "outer_planes_before_relaxing": "ScN, AlN at 1.0 Å, AlN at 2.8 Å", "on_the_relaxed_bare_face": "each element's outermost atom lies at a depth of 0.0 Å for Sc, 0.0 Å for N and 0.8 Å for Al", "note": "The lattice lengths are the unstrained crystal's, and the bare levels the strained film's.", "hse06_gap_eV": 4.21, "r2scan_rvv10_gap_without_spin_orbit_coupling_eV": 3.37, "spin_orbit_coupling_included": false, "bare_ionisation_energy_eV": 4.57, "bare_electron_affinity_eV": 0.36}, "fit": "3 cells of ScAlN₂(010) on 4 of ZrO₂(001), with [001] along [110], in 51.7 Å² and 180 atoms; the film is strained by +3.1% and +2.1% in the plane and −2.5% along its normal", "values": {"valence_offset_eV": 2.39, "conduction_offset_eV": 0.9, "work_of_separation_J_per_m2": 2.07, "shortest_distance_across_A": 2.06, "interface_dipole_eV": -1.94, "alignment": "staggered (type II), with the lower conduction edge in ZrO₂ and the higher valence edge in ScAlN₂"}, "standard_errors": {}, "definitions": {"valence_offset_eV": "The film's valence edge less the substrate's.", "conduction_offset_eV": "The film's conduction edge less the substrate's.", "work_of_separation_J_per_m2": "The energy to part the interface into two relaxed slabs, with the film still strained.", "shortest_distance_across_A": "The shortest distance between an atom of the substrate and one of the film.", "interface_dipole_eV": "How far joining raises the film's levels against the substrate's, from where a common vacuum level puts them."}, "search": ["the learned potential PET-MAD, with D3's dispersion, relaxed 32 placings, and has a work of separation of 2.13 J/m² for this one", "ZrO₂ ends, before relaxing and in one cell of its face, in O, Zr at 1.0 Å, O at 2.1 Å, O at 2.6 Å", "ScAlN₂ ends, before relaxing and in one cell of its face, in ScN, AlN at 1.0 Å, AlN at 2.8 Å", "ScAlN₂'s indices are on its ordered cell's axes, and its (010) is the (10-10) face of its parent wurtzite"], "other_endings": [], "bonding": "shortest distance across 2.06 Å (Sc–O, the film's atom first); contacts within 1.17 times their covalent radii and 0.7 Å of both atoms' shortest: Sc–O 9.7 per nm² at 2.06–2.47 Å, N–Zr 3.9 per nm² at 2.19–2.20 Å", "structure": {"cell_A": [[3.596, 3.596, 0.0], [-7.192, 7.192, 0.0], [0.0, 0.0, 53.76]], "symbols": "O Zr O O Zr O O Zr O O Zr O O Zr O O Zr O O Zr O O Zr O O Zr O O Zr O O Zr O O Zr O O Zr O O Zr O O Zr O O Zr O O Zr O O Zr O O Zr O O Zr O O Zr O O Zr O O Zr O O Zr O O Zr O O Zr O O Zr O O Zr O Sc N Al N N Al N Sc Sc N Al N N Al N Sc Sc N Al N N Al N Sc Sc N Al N N Al N Sc Sc N Al N N Al N Sc Sc N Al N N Al N Sc Sc N Al N N Al N Sc Sc N Al N N Al N Sc Sc N Al N N Al N Sc Sc N Al N N Al N Sc Sc N Al N N Al N Sc Sc N Al N N Al N Sc", "substrate_atoms": 84, "positions_from_the_learned_potential_A": [[-1.82, 3.6, 6.69], [-1.81, 5.4, 7.63], [-3.61, 5.4, 8.57], [-1.81, 3.6, 9.3], [-0.02, 7.19, 10.27], [-3.6, 5.4, 11.28], [-1.8, 3.6, 11.88], [-1.8, 5.39, 12.89], [-3.6, 5.39, 13.93], [-1.8, 3.6, 14.45], [-3.6, 3.6, 15.49], [-3.6, 5.39, 16.53], [-1.8, 3.6, 17.05], [-1.8, 5.39, 18.09], [-3.59, 5.65, 19.04], [-1.9, 3.63, 19.79], [0.0, 7.15, 20.91], [-3.34, 5.49, 21.61], [-2.23, 3.38, 22.75], [-1.91, 5.42, 23.18], [-3.48, 5.84, 24.36], [-1.82, 7.2, 6.69], [-1.81, 9.0, 7.63], [-3.61, 9.0, 8.57], [-1.81, 7.2, 9.3], [-3.61, 7.19, 10.27], [-3.6, 8.99, 11.28], [-1.8, 7.19, 11.88], [-5.39, 5.39, 12.89], [-3.6, 8.99, 13.93], [-1.8, 7.19, 14.45], [-3.6, 7.19, 15.49], [-3.6, 8.99, 16.53], [-1.8, 7.19, 17.05], [-5.39, 5.39, 18.09], [-3.62, 8.92, 19.13], [-1.7, 7.35, 19.79], [-3.61, 7.2, 20.56], [-4.01, 8.82, 21.71], [-1.61, 7.45, 22.75], [-1.97, 8.88, 24.12], [-4.07, 8.59, 24.52], [-5.41, 7.2, 6.69], [1.78, 1.8, 7.63], [-0.02, 1.81, 8.57], [-5.41, 7.2, 9.3], [3.58, 3.6, 10.27], [-0.01, 1.8, 11.28], [-5.4, 7.19, 11.88], [1.8, 1.8, 12.89], [0.0, 1.8, 13.93], [-5.39, 7.19, 14.45], [0.0, 0.0, 15.49], [0.0, 1.8, 16.53], [-5.39, 7.19, 17.05], [1.8, 1.8, 18.09], [0.02, 2.12, 19.03], [-5.53, 7.2, 19.8], [-3.6, 10.7, 21.0], [0.17, 1.89, 21.65], [-5.86, 6.93, 22.78], [1.65, 1.76, 23.18], [0.15, 2.16, 24.5], [1.78, 3.6, 6.69], [1.78, 5.4, 7.63], [-0.02, 5.4, 8.57], [1.78, 3.6, 9.3], [-0.02, 3.6, 10.27], [-0.01, 5.4, 11.28], [1.8, 3.6, 11.88], [-1.8, 1.8, 12.89], [0.0, 5.39, 13.93], [1.8, 3.6, 14.45], [0.0, 3.6, 15.49], [0.0, 5.39, 16.53], [1.8, 3.6, 17.05], [-1.8, 1.8, 18.09], [-0.01, 5.36, 19.13], [1.93, 3.77, 19.8], [0.03, 3.62, 20.58], [-0.39, 5.29, 21.67], [1.95, 3.78, 22.7], [1.67, 5.4, 23.94], [-0.35, 4.92, 24.36], [-3.73, 10.29, 47.07], [-5.16, 8.86, 47.06], [0.49, 2.52, 46.29], [-0.87, 1.16, 46.16], [0.92, 2.96, 44.49], [2.25, 4.28, 44.38], [-3.43, 10.59, 43.53], [-5.49, 8.53, 43.49], [-3.69, 10.32, 41.43], [-5.23, 8.79, 41.4], [0.45, 2.48, 40.51], [-0.88, 1.15, 40.4], [0.92, 2.94, 38.76], [2.25, 4.28, 38.65], [-3.43, 10.59, 37.76], [-5.49, 8.52, 37.73], [-3.69, 10.32, 35.66], [-5.23, 8.79, 35.63], [0.45, 2.48, 34.74], [-0.88, 1.15, 34.63], [0.92, 2.94, 32.99], [2.25, 4.28, 32.88], [-3.43, 10.59, 31.99], [-5.49, 8.52, 31.96], [-3.71, 10.34, 29.92], [-5.24, 8.81, 29.9], [0.46, 2.52, 29.0], [-0.87, 1.2, 28.9], [0.99, 3.02, 27.27], [2.37, 4.31, 27.12], [-6.87, 7.06, 26.4], [-5.47, 8.56, 26.24], [1.07, 5.49, 47.07], [-0.36, 4.06, 47.06], [-1.91, 4.92, 46.29], [-3.27, 3.56, 46.16], [-1.48, 5.35, 44.49], [-0.15, 6.68, 44.38], [1.37, 5.8, 43.53], [-0.69, 3.74, 43.49], [1.1, 5.53, 41.43], [-0.43, 4.0, 41.4], [-1.94, 4.88, 40.51], [-3.28, 3.54, 40.4], [-1.48, 5.34, 38.76], [-0.15, 6.67, 38.65], [1.36, 5.79, 37.76], [-0.7, 3.73, 37.73], [1.1, 5.53, 35.66], [-0.43, 4.0, 35.63], [-1.94, 4.88, 34.74], [-3.28, 3.54, 34.63], [-1.48, 5.34, 32.99], [-0.15, 6.67, 32.88], [1.36, 5.79, 31.99], [-0.7, 3.73, 31.96], [1.09, 5.56, 29.88], [-0.44, 4.02, 29.87], [-1.93, 4.87, 28.93], [-3.28, 3.55, 28.76], [-1.44, 5.3, 27.18], [-0.12, 6.66, 26.99], [-2.11, 2.24, 26.11], [-0.53, 3.74, 26.1], [-1.33, 7.89, 47.07], [-2.76, 6.46, 47.06], [-4.3, 7.32, 46.29], [-5.67, 5.95, 46.16], [-3.87, 7.75, 44.49], [-2.55, 9.08, 44.38], [-1.03, 8.19, 43.53], [-3.09, 6.13, 43.49], [-1.29, 7.93, 41.43], [-2.83, 6.39, 41.4], [-4.34, 7.27, 40.51], [-5.68, 5.94, 40.4], [-3.88, 7.74, 38.76], [-2.55, 9.07, 38.65], [-1.03, 8.19, 37.76], [-3.09, 6.13, 37.73], [-1.29, 7.93, 35.66], [-2.83, 6.39, 35.63], [-4.34, 7.27, 34.74], [-5.68, 5.94, 34.63], [-3.88, 7.74, 32.99], [-2.55, 9.07, 32.88], [-1.03, 8.19, 31.99], [-3.09, 6.13, 31.96], [-1.27, 7.89, 29.9], [-2.81, 6.36, 29.87], [-4.36, 7.26, 29.06], [-5.67, 5.91, 28.97], [-3.94, 7.77, 27.36], [-2.62, 9.12, 27.22], [-1.41, 8.01, 26.09], [-2.93, 6.4, 26.26]], "relaxed_positions_A": [[-1.82, 3.6, 6.69], [-1.81, 5.4, 7.63], [-3.61, 5.4, 8.57], [-1.81, 3.6, 9.3], [-0.02, 7.19, 10.27], [-3.6, 5.4, 11.28], [-1.8, 3.6, 11.88], [-1.8, 5.39, 12.89], [-3.6, 5.39, 13.93], [-1.8, 3.6, 14.45], [-3.6, 3.6, 15.49], [-3.6, 5.39, 16.53], [-1.8, 3.6, 17.05], [-1.8, 5.39, 18.09], [-3.59, 5.62, 19.04], [-1.91, 3.59, 19.79], [-0.0, 7.17, 20.93], [-3.32, 5.5, 21.6], [-2.23, 3.38, 22.76], [-1.9, 5.43, 23.18], [-3.47, 5.85, 24.35], [-1.82, 7.2, 6.69], [-1.81, 9.0, 7.63], [-3.61, 9.0, 8.57], [-1.81, 7.2, 9.3], [-3.61, 7.19, 10.27], [-3.6, 8.99, 11.28], [-1.8, 7.19, 11.88], [-5.39, 5.39, 12.89], [-3.6, 8.99, 13.93], [-1.8, 7.19, 14.45], [-3.6, 7.19, 15.49], [-3.6, 8.99, 16.53], [-1.8, 7.19, 17.05], [-5.39, 5.39, 18.09], [-3.62, 8.86, 19.1], [-1.69, 7.31, 19.78], [-3.61, 7.19, 20.55], [-4.01, 8.82, 21.68], [-1.6, 7.46, 22.75], [-1.96, 8.88, 24.14], [-4.06, 8.59, 24.52], [-5.41, 7.2, 6.69], [1.78, 1.8, 7.63], [-0.02, 1.81, 8.57], [-5.41, 7.2, 9.3], [3.58, 3.6, 10.27], [-0.01, 1.8, 11.28], [-5.4, 7.19, 11.88], [1.8, 1.8, 12.89], [0.0, 1.8, 13.93], [-5.39, 7.19, 14.45], [0.0, 0.0, 15.49], [0.0, 1.8, 16.53], [-5.39, 7.19, 17.05], [1.8, 1.8, 18.09], [0.02, 2.09, 19.03], [-5.54, 7.17, 19.78], [-3.61, 10.71, 21.02], [0.17, 1.89, 21.65], [-5.84, 6.93, 22.77], [1.66, 1.76, 23.18], [0.17, 2.17, 24.5], [1.78, 3.6, 6.69], [1.78, 5.4, 7.63], [-0.02, 5.4, 8.57], [1.78, 3.6, 9.3], [-0.02, 3.6, 10.27], [-0.01, 5.4, 11.28], [1.8, 3.6, 11.88], [-1.8, 1.8, 12.89], [0.0, 5.39, 13.93], [1.8, 3.6, 14.45], [0.0, 3.6, 15.49], [0.0, 5.39, 16.53], [1.8, 3.6, 17.05], [-1.8, 1.8, 18.09], [-0.01, 5.31, 19.09], [1.93, 3.73, 19.78], [0.03, 3.61, 20.57], [-0.39, 5.29, 21.65], [1.96, 3.78, 22.69], [1.69, 5.4, 23.95], [-0.34, 4.93, 24.35], [-3.71, 10.3, 47.08], [-5.14, 8.87, 47.07], [0.51, 2.53, 46.3], [-0.86, 1.17, 46.17], [0.94, 2.96, 44.5], [2.26, 4.29, 44.39], [-3.41, 10.6, 43.54], [-5.47, 8.54, 43.5], [-3.67, 10.33, 41.45], [-5.21, 8.8, 41.41], [0.47, 2.49, 40.52], [-0.86, 1.16, 40.41], [0.93, 2.95, 38.77], [2.27, 4.29, 38.66], [-3.41, 10.6, 37.78], [-5.47, 8.53, 37.74], [-3.67, 10.33, 35.67], [-5.21, 8.8, 35.64], [0.47, 2.49, 34.75], [-0.86, 1.16, 34.64], [0.93, 2.95, 33.0], [2.27, 4.29, 32.89], [-3.41, 10.6, 32.0], [-5.47, 8.53, 31.97], [-3.69, 10.35, 29.93], [-5.22, 8.82, 29.91], [0.47, 2.52, 29.01], [-0.86, 1.2, 28.91], [0.99, 3.02, 27.27], [2.38, 4.3, 27.13], [-6.87, 7.06, 26.39], [-5.46, 8.56, 26.25], [1.08, 5.5, 47.08], [-0.35, 4.07, 47.07], [-1.89, 4.93, 46.3], [-3.25, 3.57, 46.17], [-1.46, 5.36, 44.5], [-0.13, 6.69, 44.39], [1.38, 5.81, 43.54], [-0.68, 3.74, 43.5], [1.12, 5.54, 41.45], [-0.42, 4.0, 41.41], [-1.93, 4.88, 40.52], [-3.26, 3.55, 40.41], [-1.46, 5.35, 38.77], [-0.13, 6.68, 38.66], [1.38, 5.8, 37.78], [-0.68, 3.74, 37.74], [1.12, 5.54, 35.67], [-0.42, 4.0, 35.64], [-1.93, 4.88, 34.75], [-3.26, 3.55, 34.64], [-1.46, 5.35, 33.0], [-0.13, 6.68, 32.89], [1.38, 5.8, 32.0], [-0.68, 3.74, 31.97], [1.11, 5.56, 29.89], [-0.42, 4.03, 29.87], [-1.92, 4.87, 28.94], [-3.27, 3.55, 28.76], [-1.44, 5.3, 27.17], [-0.11, 6.66, 26.99], [-2.1, 2.24, 26.11], [-0.52, 3.75, 26.1], [-1.31, 7.9, 47.08], [-2.74, 6.47, 47.07], [-4.29, 7.32, 46.3], [-5.65, 5.96, 46.17], [-3.86, 7.76, 44.5], [-2.53, 9.08, 44.39], [-1.01, 8.2, 43.54], [-3.07, 6.14, 43.5], [-1.28, 7.94, 41.45], [-2.81, 6.4, 41.41], [-4.33, 7.28, 40.52], [-5.66, 5.95, 40.41], [-3.86, 7.75, 38.77], [-2.53, 9.08, 38.66], [-1.02, 8.2, 37.78], [-3.08, 6.14, 37.74], [-1.28, 7.94, 35.67], [-2.81, 6.4, 35.64], [-4.33, 7.28, 34.75], [-5.66, 5.95, 34.64], [-3.86, 7.75, 33.0], [-2.53, 9.08, 32.89], [-1.02, 8.2, 32.0], [-3.08, 6.14, 31.97], [-1.26, 7.9, 29.91], [-2.79, 6.37, 29.87], [-4.35, 7.27, 29.07], [-5.66, 5.91, 28.97], [-3.93, 7.76, 27.36], [-2.61, 9.12, 27.22], [-1.4, 8.02, 26.08], [-2.94, 6.39, 26.27]], "largest_force_eV_per_A": 0.03}, "run_times": ["structure search with the learned potential PET-MAD and D3 (180 atoms): 298 s on 16 vCPUs (Intel Xeon).", "r²SCAN+rVV10 potentials and edges of a bulk crystal in our DFT code, 2 runs (6 to 8 atoms): 4 s each on 16 vCPUs (AMD EPYC).", "HSE06 band edges of a bulk crystal in our DFT code, 2 runs (6 to 8 atoms): 5 to 6 s each on 16 vCPUs (AMD EPYC).", "r²SCAN+rVV10 relaxation of a slab in our DFT code, 3 runs (84 to 180 atoms): 71 to 519 s each on 16 vCPUs (AMD EPYC).", "r²SCAN+rVV10 single point of a slab in our DFT code, 3 runs (84 to 180 atoms): 23 to 151 s each on 16 vCPUs (AMD EPYC)."]}